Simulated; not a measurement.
{"series": "Ordered monolayers: R = dodecyl; bare monoclinic HfO₂(-111); 2.29 molecules per nm²", "what_changes": "the head", "about": "These values are gathered from the members' own records, and the series may have further members that aren't given here. A pair of members is compared in the methods that have both. The methods disagree on it if two put it in opposite orders, each by more than any stated margin, and it's otherwise too close to tell if one is within that margin. Signs are counted likewise. A percentage is null where the mean size is within the margin. Agreement between methods doesn't show that they're right.", "quantities": [{"quantity": "the energy of the equation, per molecule, in eV", "methods_and_checks": ["Plane-wave PAW DFT in VASP 6.6.1, at 0 K with no vibrations. rev-vdW-DF2 relaxed the structures, and r²SCAN+rVV10, optB88-vdW and BEEF-vdW are single points on those. These calculations missed our marks against measured monolayers, as their changes of work function are off by 69 to 87%, mostly too negative, and their energies are unchecked. A second, harder search of 55 random layers found a packing over 0.1 eV lower for 3 of them, by up to 0.3 eV (16%). It moved their changes of work function, which depend strongly on the packing, by about 0.14 eV (12%) on average, and by up to 1.6 eV."], "members": [{"member": "R–COOH → RCOO* + H*", "rev-vdW-DF2": -3.39, "r²SCAN+rVV10": -3.71, "optB88-vdW": -3.87, "BEEF-vdW": -2.85}, {"member": "R–NH₂ → RNH₂*", "rev-vdW-DF2": -2.33, "r²SCAN+rVV10": -2.49, "optB88-vdW": -2.79, "BEEF-vdW": -1.82}, {"member": "R–OH → RO* + H*", "rev-vdW-DF2": -2.47, "r²SCAN+rVV10": -2.67, "optB88-vdW": -2.91, "BEEF-vdW": -1.95}, {"member": "R–PO(OH)₂ → RPO₃H* + H*", "note": "Protons moved as it relaxed. In each cell the molecules have given 2 to the face, where by the equation they give 1. The values are of the relaxed structure.", "rev-vdW-DF2": -4.39, "r²SCAN+rVV10": -4.83, "optB88-vdW": -4.86, "BEEF-vdW": -3.69}, {"member": "R–SH → RS* + H*", "rev-vdW-DF2": -2.48, "r²SCAN+rVV10": -2.74, "optB88-vdW": -2.89, "BEEF-vdW": -1.87}, {"member": "R–SO₃H → RSO₃* + H*", "rev-vdW-DF2": -4.06, "r²SCAN+rVV10": -4.42, "optB88-vdW": -4.59, "BEEF-vdW": -3.44}], "agreement": {"margin": 0.1, "all methods": {"on_each_member's_sign": {"agree": 6, "disagree": 0}, "on_each_pair's_order": {"agree": 13, "disagree": 0, "too_close_to_tell": 2}}, "r²SCAN+rVV10 against rev-vdW-DF2": {"on_each_member's_sign": {"agree": 6, "disagree": 0}, "on_each_pair's_order": {"agree": 14, "disagree": 0, "too_close_to_tell": 1}, "mean_difference": -0.29, "mean_absolute_difference_as_percent_of_the_mean_size": 9.1, "mean_absolute_difference_in_changes_between_members_as_percent_of_their_mean_size": 12.1}, "optB88-vdW against rev-vdW-DF2": {"on_each_member's_sign": {"agree": 6, "disagree": 0}, "on_each_pair's_order": {"agree": 13, "disagree": 0, "too_close_to_tell": 2}, "mean_difference": -0.465, "mean_absolute_difference_as_percent_of_the_mean_size": 14.6, "mean_absolute_difference_in_changes_between_members_as_percent_of_their_mean_size": 4.6}, "BEEF-vdW against rev-vdW-DF2": {"on_each_member's_sign": {"agree": 6, "disagree": 0}, "on_each_pair's_order": {"agree": 13, "disagree": 0, "too_close_to_tell": 2}, "mean_difference": 0.583, "mean_absolute_difference_as_percent_of_the_mean_size": 18.3, "mean_absolute_difference_in_changes_between_members_as_percent_of_their_mean_size": 8.3}}}, {"quantity": "the change of work function, in eV", "methods_and_checks": ["Plane-wave PAW DFT in VASP 6.6.1, at 0 K with no vibrations. rev-vdW-DF2 relaxed the structures, and r²SCAN+rVV10, optB88-vdW and BEEF-vdW are single points on those. These calculations missed our marks against measured monolayers, as their changes of work function are off by 69 to 87%, mostly too negative, and their energies are unchecked. A second, harder search of 55 random layers found a packing over 0.1 eV lower for 3 of them, by up to 0.3 eV (16%). It moved their changes of work function, which depend strongly on the packing, by about 0.14 eV (12%) on average, and by up to 1.6 eV."], "members": [{"member": "R–COOH → RCOO* + H*", "rev-vdW-DF2": -1.47, "r²SCAN+rVV10": -1.47, "optB88-vdW": -1.47, "BEEF-vdW": -1.4}, {"member": "R–NH₂ → RNH₂*", "rev-vdW-DF2": -1.7, "r²SCAN+rVV10": -1.72, "optB88-vdW": -1.71, "BEEF-vdW": -1.68}, {"member": "R–OH → RO* + H*", "rev-vdW-DF2": -0.63, "r²SCAN+rVV10": -0.6, "optB88-vdW": -0.63, "BEEF-vdW": -0.57}, {"member": "R–PO(OH)₂ → RPO₃H* + H*", "note": "Protons moved as it relaxed. In each cell the molecules have given 2 to the face, where by the equation they give 1. The values are of the relaxed structure.", "rev-vdW-DF2": -1.31, "r²SCAN+rVV10": -1.27, "optB88-vdW": -1.3, "BEEF-vdW": -1.2}, {"member": "R–SH → RS* + H*", "rev-vdW-DF2": -0.84, "r²SCAN+rVV10": -0.81, "optB88-vdW": -0.83, "BEEF-vdW": -0.77}, {"member": "R–SO₃H → RSO₃* + H*", "rev-vdW-DF2": -1.32, "r²SCAN+rVV10": -1.3, "optB88-vdW": -1.32, "BEEF-vdW": -1.23}], "agreement": {"margin": 0.3, "all methods": {"on_each_member's_sign": {"agree": 6, "disagree": 0}, "on_each_pair's_order": {"agree": 10, "disagree": 0, "too_close_to_tell": 5}}, "r²SCAN+rVV10 against rev-vdW-DF2": {"on_each_member's_sign": {"agree": 6, "disagree": 0}, "on_each_pair's_order": {"agree": 10, "disagree": 0, "too_close_to_tell": 5}, "mean_difference": 0.0167, "mean_absolute_difference_as_percent_of_the_mean_size": 1.9, "mean_absolute_difference_in_changes_between_members_as_percent_of_their_mean_size": 5.5}, "optB88-vdW against rev-vdW-DF2": {"on_each_member's_sign": {"agree": 6, "disagree": 0}, "on_each_pair's_order": {"agree": 10, "disagree": 0, "too_close_to_tell": 5}, "mean_difference": 0.00167, "mean_absolute_difference_as_percent_of_the_mean_size": 0.4, "mean_absolute_difference_in_changes_between_members_as_percent_of_their_mean_size": 1.8}, "BEEF-vdW against rev-vdW-DF2": {"on_each_member's_sign": {"agree": 6, "disagree": 0}, "on_each_pair's_order": {"agree": 10, "disagree": 0, "too_close_to_tell": 5}, "mean_difference": 0.07, "mean_absolute_difference_as_percent_of_the_mean_size": 5.8, "mean_absolute_difference_in_changes_between_members_as_percent_of_their_mean_size": 7.4}}}]}